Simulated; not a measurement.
{"formula": "W2Al5", "space_group": "P4/mbm", "property": "plasma frequency and Fermi velocity", "method": {"name": "r²SCAN", "program": "The DFT code and BoltzTraP2 26.3.1", "known_error": "In our tests on 28 metals, its plasma frequencies missed the measured ones by 13% in the median and were mostly too high, most of all in the magnets Fe and FeSn, at 1.7 and 2.6 times the measured."}, "notes": ["BoltzTraP2 interpolated the bands from 1536 irreducible k-points. The sums over the Fermi surface are at 300 K, without spin–orbit coupling. The plasma frequency is Drude's, unscreened. All electrons are taken to have one mean free path λ, which isn't calculated. Correlations that make electrons heavier are left out."], "values": {"plasma_frequency_eV": 2.97, "rms_fermi_velocity_1e5_m_per_s": 3.67, "resistivity_times_mean_free_path_1e-16_ohm_m2": 22.2, "lowest_plasma_frequency_eV": 2.9, "highest_plasma_frequency_eV": 3.11, "resistivity_times_mean_free_path_along_best_axis_1e-16_ohm_m2": 21.2, "resistivity_times_mean_free_path_along_worst_axis_1e-16_ohm_m2": 24.5}, "structure": {"cell": {"a": 9.122, "c": 2.726}, "sites": [["W", "4g", 0.1796, 0.6796, 0], ["Al", "2c", 0, 0.5, 0.5], ["Al", "8j", 0.0579, 0.1997, 0.5]], "relaxed_in": "r²SCAN", "starting_structure": "a guess, made by putting other elements into another crystal's structure, and relaxing or resizing it with learned potentials"}, "ground_state": {"method": "r²SCAN", "program": "dft", "energy_above_hull_meV_per_atom": 105, "magnetic_order": "none"}, "notes_on_the_results": {"notes": ["The plasma frequency is 2.90 eV in the ab plane and 3.11 along c, with a root mean square of 2.97. On their own k-mesh, these sums have 0.41 states per eV and atom at the Fermi level.", "The resistivity times λ is 21.2 × 10⁻¹⁶ Ω m² in the ab plane and 24.5 along c, with a harmonic mean of 22.2."]}, "run_times": {"this_property": ["r²SCAN single point with band energies, 9 runs (14 atoms, 180 k-points): from 7 s (bands at 50 k-points) to 27 s (bands at 1,536 k-points) on 16 vCPUs (AMD EPYC), summing to 2.1 min.", "BoltzTraP2, band interpolation and Boltzmann transport, 5 runs (14 atoms): from 4 s (6 bands, 50 irreducible k-points) to 17 s (8 bands, 1,536 irreducible k-points) on 4 vCPUs (AMD EPYC), summing to 42 s.", "Together these used 37 vCPU-minutes."]}}